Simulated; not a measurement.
{"series": "Adsorption of the compounds MCp2 on amorphous Al₂O₃ with 7.2 F per nm²", "what_changes": "the central atom M", "about": "These values are gathered from the members' own records, and the series may have further members that aren't given here. A pair of members is compared in the methods that have both. The methods disagree on it if two put it in opposite orders, each by more than any stated margin, and it's otherwise too close to tell if one is within that margin. Signs are counted likewise. A percentage is null where the mean size is within the margin. Agreement between methods doesn't show that they're right.", "quantities": [{"quantity": "adsorption energy, in eV", "methods_and_checks": ["Plane-wave PAW DFT, with one adsorbate in a periodic slab's cell. A learned potential proposed the poses, r²SCAN+rVV10 relaxed the best, and the other functionals took its lowest structure, which they relaxed again on metals and left as it was elsewhere, so another form may be lower in them. Each value is for the lowest structure found in which the adsorbate stays whole, counted from the clean slab and the free adsorbate, and is negative for binding. A member that reacted in every start, or in effect in its lowest structure, is missing. Reactions weren't searched for and no barrier was calculated, so a member with no remark on a lower product may be only metastable too. Members can also differ in their cell, as each one's coverage shows, and unlike surfaces in their slab's thickness and in how fully they're ended."], "members": [{"member": "MgCp2", "note": "0.9 per nm²; Mg bonded to the surface's F at 1.97 Å, with 4 Mg–C bonds much stretched, with 1 Al–O and 1 Al–F bonds of the slab opened; counted from a metastable form of the clean slab; its class is unchecked against measurements; its own record has a doubt", "r²SCAN+rVV10": -1.8, "rev-vdW-DF2": -1.65, "RPBE-D3": -1.59, "HSE06-D3": -1.9, "ωB97M-V": -1.83}, {"member": "CoCp2", "note": "0.9 per nm²; C bonded to the surface's Al at 2.21 Å; counted from a metastable form of the clean slab; its class is unchecked against measurements", "r²SCAN+rVV10": -1.31, "rev-vdW-DF2": -1.23, "RPBE-D3": -1.26, "HSE06-D3": -1.29, "ωB97M-V": -1.22}, {"member": "RuCp2", "note": "0.9 per nm²; C partly bonded to the surface's Al at 2.44 Å; counted from a metastable form of the clean slab; its class is unchecked against measurements", "r²SCAN+rVV10": -1.0, "rev-vdW-DF2": -0.88, "RPBE-D3": -0.92, "HSE06-D3": -1.06, "ωB97M-V": -1.03}], "agreement": {"margin": 0.05, "all methods": {"on_each_member's_sign": {"agree": 3, "disagree": 0}, "on_each_pair's_order": {"agree": 3, "disagree": 0}}, "rev-vdW-DF2 against r²SCAN+rVV10": {"on_each_member's_sign": {"agree": 3, "disagree": 0}, "on_each_pair's_order": {"agree": 3, "disagree": 0}, "mean_difference": 0.117, "mean_absolute_difference_as_percent_of_the_mean_size": 8.5, "mean_absolute_difference_in_changes_between_members_as_percent_of_their_mean_size": 8.8}, "RPBE-D3 against r²SCAN+rVV10": {"on_each_member's_sign": {"agree": 3, "disagree": 0}, "on_each_pair's_order": {"agree": 3, "disagree": 0}, "mean_difference": 0.113, "mean_absolute_difference_as_percent_of_the_mean_size": 8.3, "mean_absolute_difference_in_changes_between_members_as_percent_of_their_mean_size": 20.0}, "HSE06-D3 against r²SCAN+rVV10": {"on_each_member's_sign": {"agree": 3, "disagree": 0}, "on_each_pair's_order": {"agree": 3, "disagree": 0}, "mean_difference": -0.0467, "mean_absolute_difference_as_percent_of_the_mean_size": 4.4, "mean_absolute_difference_in_changes_between_members_as_percent_of_their_mean_size": 15.0}, "ωB97M-V against r²SCAN+rVV10": {"on_each_member's_sign": {"agree": 3, "disagree": 0}, "on_each_pair's_order": {"agree": 3, "disagree": 0}, "mean_difference": 0.01, "mean_absolute_difference_as_percent_of_the_mean_size": 3.6, "mean_absolute_difference_in_changes_between_members_as_percent_of_their_mean_size": 15.0}}}]}